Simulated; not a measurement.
{"material": "Fm-3m ZrN(100) on P2₁2₁2 As₂SO₆(001)", "family": "metals on semiconductors and insulators", "design": {"substrate": "As2SO6", "film": "ZrN", "fit": 1}, "method": "One abrupt interface between two stoichiometric slabs in vacuum, at 0 K, with the film strained to the substrate. Indices are on the axes of each space group's standard setting. Each crystal was relaxed beforehand in r²SCAN+rVV10 in VASP. The learned potential PET-MAD ranked its faces and endings, and with D3 chose the arrangement, and but for magnetic metals and some other magnets set the film's thinning and inner displacements and each slab's far face, which DFT holds as they are. r²SCAN+rVV10 in our DFT code (PAW, 480 eV, dipole correction) relaxed up to 6 Å on each side of the interface, and the same atoms of each slab alone, for up to three pairs of endings. The values are those of the pair with the highest work of separation less the cost of its two cuts, which is the potential's less what the bare slabs gain in DFT. Band edges are those of the unstrained bulk crystals in HSE06, plus any spin–orbit shift from r²SCAN in VASP, lined up by the atoms' potentials in each slab's middle, and followed to the interface along any field there.", "check_against_measurements": {"summary": "The barriers were compared with published measurements on 249 pairs, whatever face was measured and with a pair's two barriers related by its measured gap, and were 0.45 eV off for electrons and 0.53 for holes (root mean square), with the largest misses on wide gaps. Their differences between two substrates under one metal beat predicting none, though for electrons only narrowly without the gaps of over 5 eV, but those between two metals on one substrate didn't: they were 0.44 eV off against 0.38, though 70% of those measured at 0.2 eV or more had the right sign. The works were compared with those of 62 pairs, mostly from liquid drops on ceramics or glass and then raised by 28% (the median by which the solid metals' calculated surface energies exceed their liquids' measured surface tensions), and were 0.76 J/m² too high on average, most of all on nitrides, SiC and diamond, and their differences were worse than predicting none (1.04 against 0.54 J/m²). The dipole is unchecked. Where two metals' barriers were calculated to differ by 0.65 eV or more, the measured difference was typically a third of that, so a ranking of metals is the calculation's, and may not hold in real contacts. The 25 electron barriers that were calculated at 0.6 eV or less, with 1.5 eV or more for holes, were 0.5 eV too low on average. About a fifth of the library was added after this comparison: most of its magnets, ordered alloys and semimetals, every crystal of over 24 atoms, and those with Pr, Nd or a noble gas. Eleven electron barriers with those metals, seven of them Cr's, were then 0.77 eV off, or 0.43 without Cr on BN, which was 2.2 eV too low. Three more were stopped unfinished.", "properties": {"electron barrier": {"bar": "missed, with an error in a change of substrate of 0.63 eV, against a bar of 0.40 and 1.31 for predicting no change", "least_change_taken_as_resolved": "0.65 eV"}, "hole barrier": {"bar": "missed, with an error in a change of substrate of 0.80 eV, against a bar of 0.40 and 1.71 for predicting no change", "least_change_taken_as_resolved": "0.8 eV"}}, "failed": {"a barrier's change between two metals on one substrate": "an error of 0.44 eV, against a bar of 0.40 and 0.38 for predicting no change", "work of separation": "an error in a change of 1.04 J/m², against a bar of 0.45 and 0.54 for predicting no change"}}, "known_limit": "Against measurements of liquid metals on crystals with a gap, this method's works of separation did worse than predicting no change. They are those of ideal, clean faces, and can be many times the measured ones, above all on diamond, SiC and nitrides.", "warnings": ["Nothing tests how far the two crystals would react in time, or whether this interface could be grown. Other faces, endings or oxygen contents can give very different values."], "caution": "Some of these results are doubtful; see the notes after them.", "substrate": {"formula": "As2SO6", "space_group": "P2_12_12", "lattice_lengths_A": [4.614, 11.477, 4.665], "face": "(001)", "cells_in_the_ending": 1, "outer_planes_before_relaxing": "O₂, As₂S at 0.8 Å, O₂ at 1.1 Å, O₄ at 1.7 Å", "on_the_relaxed_bare_face": "each element's outermost atom lies at a depth of 0.0 Å for O, 0.8 Å for S and 0.8 Å for As", "hse06_gap_eV": 5.72, "r2scan_rvv10_gap_without_spin_orbit_coupling_eV": 4.84, "spin_orbit_coupling_included": true, "bare_ionisation_energy_eV": 7.84, "bare_electron_affinity_eV": 2.12}, "film": {"formula": "ZrN", "space_group": "Fm-3m", "lattice_lengths_A": [4.58, 4.58, 4.58], "face": "(100)", "cells_in_the_ending": 1, "outer_planes_before_relaxing": "ZrN, ZrN at 2.3 Å", "on_the_relaxed_bare_face": "each element's outermost atom lies at a depth of 0.0 Å for N and 0.2 Å for Zr", "note": "The lattice lengths are the unstrained crystal's, and the bare levels the strained film's.", "bare_work_function_eV": 2.16}, "fit": "10 cells of ZrN(100) on 2 of As₂SO₆(001), with [001] along [100], in 105.9 Å² and 264 atoms; the film is strained by +0.7% and +0.2% in the plane and +0.1% along its normal", "values": {"electron_barrier_eV": 1.81, "hole_barrier_eV": 3.9, "work_of_separation_J_per_m2": 0.95, "shortest_distance_across_A": 2.07, "interface_dipole_eV": -1.77}, "standard_errors": {}, "definitions": {"electron_barrier_eV": "The substrate's conduction edge less the Fermi level.", "hole_barrier_eV": "The Fermi level less the substrate's valence edge.", "work_of_separation_J_per_m2": "The energy to part the interface into two relaxed slabs, with the film still strained.", "shortest_distance_across_A": "The shortest distance between an atom of the substrate and one of the film.", "interface_dipole_eV": "How far joining raises the film's levels against the substrate's, from where a common vacuum level puts them."}, "search": ["the learned potential PET-MAD, with D3's dispersion, relaxed 32 placings, and has a work of separation of 0.88 J/m² for this one", "As₂SO₆ ends, before relaxing and in one cell of its face, in O₂, As₂S at 0.8 Å, O₂ at 1.1 Å, O₄ at 1.7 Å", "ZrN ends, before relaxing and in one cell of its face, in ZrN, ZrN at 2.3 Å"], "other_endings": [], "bonding": "shortest distance across 2.07 Å (N–As, the film's atom first); contacts within 1.17 times their covalent radii and 0.7 Å of both atoms' shortest: N–As 0.9 per nm² at 2.07 Å, Zr–O 4.7 per nm² at 2.26–2.33 Å, Zr–As 0.9 per nm² at 2.66 Å", "structure": {"cell_A": [[4.614, 0.0, 0.0], [0.0, 22.953, 0.0], [0.0, 0.0, 44.8]], "symbols": "O O S As As O O O O O O O O As As S O O O O S As As O O O O O O O O As As S O O O O S As As O O O O O O O O As As S O O O O S As As O O O O O O O O As As S O O O O S As As O O O O O O O O As As S O O O O S As As O O O O O O O O As As S O O O O S As As O O O O O O O O As As S O O O O S As As O O O O O O O O As As S O O Zr N Zr N Zr N Zr N Zr N Zr N Zr N Zr N Zr N Zr N Zr N Zr N Zr N Zr N Zr N Zr N Zr N Zr N Zr N Zr N Zr N Zr N Zr N Zr N Zr N Zr N Zr N Zr N Zr N Zr N Zr N Zr N Zr N Zr N Zr N Zr N Zr N Zr N Zr N Zr N Zr N Zr N Zr N Zr N Zr N Zr N Zr N Zr N Zr N Zr N Zr N Zr N Zr N Zr N Zr N Zr N Zr N Zr N Zr N Zr N", "substrate_atoms": 144, "positions_from_the_learned_potential_A": [[2.85, 4.64, 6.73], [1.69, 6.8, 6.72], [2.29, 5.74, 7.48], [3.34, 2.29, 7.51], [1.27, 9.22, 7.51], [0.4, 2.79, 7.78], [4.21, 8.74, 7.78], [3.41, 6.27, 8.39], [1.24, 5.24, 8.48], [1.09, 10.94, 8.37], [3.56, 0.54, 8.34], [2.7, 2.99, 9.02], [1.91, 8.48, 9.0], [1.04, 3.54, 9.29], [3.58, 7.93, 9.26], [0.0, 0.01, 9.29], [0.57, 1.08, 10.08], [4.02, 10.43, 10.08], [2.89, 4.67, 11.39], [1.73, 6.8, 11.39], [2.31, 5.74, 12.17], [3.38, 2.21, 12.24], [1.23, 9.27, 12.24], [0.43, 2.75, 12.52], [4.18, 8.73, 12.52], [3.38, 6.26, 13.11], [1.23, 5.21, 13.11], [1.08, 10.95, 13.14], [3.54, 0.53, 13.14], [2.74, 2.99, 13.73], [1.87, 8.48, 13.73], [1.08, 3.53, 14.01], [3.54, 7.95, 14.01], [0.0, 0.0, 14.07], [0.58, 1.07, 14.85], [4.04, 10.41, 14.85], [2.88, 4.67, 16.06], [1.73, 6.81, 16.06], [2.31, 5.74, 16.84], [3.38, 2.21, 16.9], [1.23, 9.27, 16.9], [0.43, 2.75, 17.18], [4.18, 8.73, 17.18], [3.38, 6.26, 17.77], [1.23, 5.21, 17.77], [1.08, 10.95, 17.8], [3.54, 0.53, 17.8], [2.74, 2.99, 18.39], [1.87, 8.48, 18.39], [1.08, 3.53, 18.67], [3.54, 7.95, 18.67], [0.0, 0.0, 18.74], [0.57, 1.06, 19.54], [4.05, 10.4, 19.54], [2.74, 4.61, 20.86], [1.6, 6.76, 20.84], [2.29, 5.75, 21.61], [3.24, 2.34, 21.54], [1.44, 9.2, 21.48], [0.28, 2.87, 21.87], [4.37, 8.86, 21.88], [3.53, 6.32, 22.3], [1.38, 5.31, 22.77], [1.49, 11.0, 22.27], [3.47, 0.51, 22.3], [2.56, 2.91, 23.15], [2.09, 8.5, 23.04], [0.94, 3.54, 23.39], [3.74, 7.95, 23.27], [4.2, 0.02, 23.5], [0.05, 1.15, 24.32], [0.36, 10.38, 24.33], [2.85, 16.12, 6.73], [1.69, 18.28, 6.72], [2.29, 17.21, 7.48], [3.34, 13.77, 7.51], [1.27, 20.7, 7.51], [0.4, 14.27, 7.78], [4.21, 20.22, 7.78], [3.41, 17.74, 8.39], [1.24, 16.71, 8.48], [1.09, 22.41, 8.37], [3.56, 12.02, 8.34], [2.7, 14.46, 9.02], [1.91, 19.96, 9.0], [1.04, 15.02, 9.29], [3.58, 19.41, 9.26], [0.0, 11.49, 9.29], [0.57, 12.56, 10.08], [4.02, 21.91, 10.08], [2.89, 16.15, 11.39], [1.73, 18.28, 11.39], [2.31, 17.22, 12.17], [3.38, 13.69, 12.24], [1.23, 20.74, 12.24], [0.43, 14.22, 12.52], [4.18, 20.21, 12.52], [3.38, 17.74, 13.11], [1.23, 16.69, 13.11], [1.08, 22.43, 13.14], [3.54, 12.0, 13.14], [2.74, 14.47, 13.73], [1.87, 19.96, 13.73], [1.08, 15.01, 14.01], [3.54, 19.42, 14.01], [0.0, 11.48, 14.07], [0.58, 12.54, 14.85], [4.04, 21.89, 14.85], [2.88, 16.15, 16.06], [1.73, 18.28, 16.06], [2.31, 17.22, 16.84], [3.38, 13.69, 16.9], [1.23, 20.74, 16.9], [0.43, 14.22, 17.18], [4.18, 20.21, 17.18], [3.38, 17.74, 17.77], [1.23, 16.69, 17.77], [1.08, 22.43, 17.8], [3.54, 12.0, 17.8], [2.74, 14.47, 18.39], [1.87, 19.96, 18.39], [1.08, 15.01, 18.67], [3.54, 19.42, 18.67], [0.0, 11.48, 18.74], [0.59, 12.54, 19.54], [4.05, 21.89, 19.54], [2.87, 16.04, 20.96], [1.6, 18.14, 20.91], [2.35, 17.19, 21.67], [3.77, 13.74, 21.89], [1.13, 20.84, 21.77], [0.79, 14.33, 22.07], [4.08, 20.32, 21.97], [3.55, 17.84, 22.37], [1.48, 16.76, 22.89], [0.86, 22.31, 23.02], [4.16, 12.2, 23.07], [3.13, 14.64, 23.33], [1.78, 19.83, 23.14], [1.43, 15.03, 23.6], [3.47, 19.42, 23.39], [0.8, 11.51, 23.5], [1.72, 12.41, 24.19], [3.33, 22.04, 24.22], [0.26, 21.81, 37.88], [0.26, 19.52, 38.08], [2.57, 21.81, 35.7], [0.26, 21.81, 35.74], [0.26, 21.81, 33.43], [0.26, 1.16, 33.43], [2.57, 21.81, 31.14], [0.26, 21.81, 31.14], [0.29, 21.82, 28.85], [2.6, 21.82, 28.8], [2.63, 21.83, 26.58], [0.34, 21.81, 26.57], [0.26, 3.45, 37.88], [0.26, 1.16, 38.08], [2.57, 3.45, 35.7], [0.26, 3.45, 35.74], [0.26, 3.45, 33.43], [0.26, 5.75, 33.43], [2.57, 3.45, 31.14], [0.26, 3.45, 31.14], [0.27, 3.44, 28.87], [2.58, 3.45, 28.84], [2.58, 3.46, 26.69], [0.27, 3.45, 26.54], [2.57, 1.16, 37.88], [2.57, 21.81, 38.08], [0.26, 1.16, 35.7], [2.57, 1.16, 35.74], [2.57, 1.16, 33.43], [2.57, 3.45, 33.43], [0.26, 1.16, 31.14], [2.57, 1.16, 31.14], [2.58, 1.15, 28.86], [0.28, 1.15, 28.83], [0.28, 1.18, 26.6], [2.58, 1.17, 26.56], [0.26, 8.04, 37.88], [0.26, 5.75, 38.08], [2.57, 8.04, 35.7], [0.26, 8.04, 35.74], [0.26, 8.04, 33.43], [0.26, 10.34, 33.43], [2.57, 8.04, 31.14], [0.26, 8.04, 31.14], [0.25, 8.05, 28.86], [2.56, 8.04, 28.83], [2.55, 8.03, 26.68], [0.25, 8.03, 26.53], [2.57, 5.75, 37.88], [2.57, 3.45, 38.08], [0.26, 5.75, 35.7], [2.57, 5.75, 35.74], [2.57, 5.75, 33.43], [2.57, 8.04, 33.43], [0.26, 5.75, 31.14], [2.57, 5.75, 31.14], [2.57, 5.74, 28.86], [0.26, 5.74, 28.84], [0.26, 5.74, 26.69], [2.57, 5.74, 26.49], [0.26, 12.63, 37.88], [0.26, 10.34, 38.08], [2.57, 12.63, 35.7], [0.26, 12.63, 35.74], [0.26, 12.63, 33.43], [0.26, 14.93, 33.43], [2.57, 12.63, 31.14], [0.26, 12.63, 31.14], [0.23, 12.63, 28.85], [2.54, 12.63, 28.79], [2.5, 12.61, 26.59], [0.19, 12.63, 26.58], [2.57, 10.34, 37.88], [2.57, 8.04, 38.08], [0.26, 10.34, 35.7], [2.57, 10.34, 35.74], [2.57, 10.34, 33.43], [2.57, 12.63, 33.43], [0.26, 10.34, 31.14], [2.57, 10.34, 31.14], [2.55, 10.35, 28.86], [0.24, 10.34, 28.83], [0.23, 10.31, 26.6], [2.54, 10.32, 26.55], [0.26, 17.22, 37.88], [0.26, 14.93, 38.08], [2.57, 17.22, 35.7], [0.26, 17.22, 35.74], [0.26, 17.22, 33.43], [0.26, 19.52, 33.43], [2.57, 17.22, 31.14], [0.26, 17.22, 31.14], [0.26, 17.22, 28.85], [2.57, 17.22, 28.83], [2.57, 17.23, 26.68], [0.26, 17.23, 26.48], [2.57, 14.93, 37.88], [2.57, 12.63, 38.08], [0.26, 14.93, 35.7], [2.57, 14.93, 35.74], [2.57, 14.93, 33.43], [2.57, 17.22, 33.43], [0.26, 14.93, 31.14], [2.57, 14.93, 31.14], [2.55, 14.92, 28.84], [0.25, 14.92, 28.81], [0.24, 14.94, 26.63], [2.56, 14.92, 26.52], [2.57, 19.52, 37.88], [2.57, 17.22, 38.08], [0.26, 19.52, 35.7], [2.57, 19.52, 35.74], [2.57, 19.52, 33.43], [2.57, 21.81, 33.43], [0.26, 19.52, 31.14], [2.57, 19.52, 31.14], [2.58, 19.53, 28.85], [0.27, 19.52, 28.82], [0.29, 19.51, 26.65], [2.59, 19.53, 26.51]], "relaxed_positions_A": [[2.85, 4.64, 6.73], [1.69, 6.8, 6.72], [2.29, 5.74, 7.48], [3.34, 2.29, 7.51], [1.27, 9.22, 7.51], [0.4, 2.79, 7.78], [4.21, 8.74, 7.78], [3.41, 6.27, 8.39], [1.24, 5.24, 8.48], [1.09, 10.94, 8.37], [3.56, 0.54, 8.34], [2.7, 2.99, 9.02], [1.91, 8.48, 9.0], [1.04, 3.54, 9.29], [3.58, 7.93, 9.26], [0.0, 0.01, 9.29], [0.57, 1.08, 10.08], [4.02, 10.43, 10.08], [2.89, 4.67, 11.39], [1.73, 6.8, 11.39], [2.31, 5.74, 12.17], [3.38, 2.21, 12.24], [1.23, 9.27, 12.24], [0.43, 2.75, 12.52], [4.18, 8.73, 12.52], [3.38, 6.26, 13.11], [1.23, 5.21, 13.11], [1.08, 10.95, 13.14], [3.54, 0.53, 13.14], [2.74, 2.99, 13.73], [1.87, 8.48, 13.73], [1.08, 3.53, 14.01], [3.54, 7.95, 14.01], [0.0, 0.0, 14.07], [0.58, 1.07, 14.85], [4.04, 10.41, 14.85], [2.88, 4.67, 16.06], [1.73, 6.81, 16.06], [2.31, 5.74, 16.84], [3.38, 2.21, 16.9], [1.23, 9.27, 16.9], [0.43, 2.75, 17.18], [4.18, 8.73, 17.18], [3.38, 6.26, 17.77], [1.23, 5.21, 17.77], [1.08, 10.95, 17.8], [3.54, 0.53, 17.8], [2.74, 2.99, 18.39], [1.87, 8.48, 18.39], [1.08, 3.53, 18.67], [3.54, 7.95, 18.67], [0.0, 0.0, 18.74], [0.57, 1.1, 19.51], [4.04, 10.4, 19.52], [2.75, 4.71, 20.8], [1.66, 6.88, 20.83], [2.3, 5.84, 21.59], [3.26, 2.35, 21.63], [1.48, 9.38, 21.6], [0.31, 2.89, 21.95], [4.41, 8.93, 21.96], [3.52, 6.38, 22.33], [1.35, 5.39, 22.7], [1.43, 11.1, 22.33], [3.36, 0.62, 22.35], [2.6, 3.03, 23.2], [2.12, 8.6, 23.13], [0.96, 3.64, 23.43], [3.77, 8.0, 23.34], [4.03, 0.04, 23.58], [0.03, 1.15, 24.35], [0.3, 10.45, 24.4], [2.85, 16.12, 6.73], [1.69, 18.28, 6.72], [2.29, 17.21, 7.48], [3.34, 13.77, 7.51], [1.27, 20.7, 7.51], [0.4, 14.27, 7.78], [4.21, 20.22, 7.78], [3.41, 17.74, 8.39], [1.24, 16.71, 8.48], [1.09, 22.41, 8.37], [3.56, 12.02, 8.34], [2.7, 14.46, 9.02], [1.91, 19.96, 9.0], [1.04, 15.02, 9.29], [3.58, 19.41, 9.26], [0.0, 11.49, 9.29], [0.57, 12.56, 10.08], [4.02, 21.91, 10.08], [2.89, 16.15, 11.39], [1.73, 18.28, 11.39], [2.31, 17.22, 12.17], [3.38, 13.69, 12.24], [1.23, 20.74, 12.24], [0.43, 14.22, 12.52], [4.18, 20.21, 12.52], [3.38, 17.74, 13.11], [1.23, 16.69, 13.11], [1.08, 22.43, 13.14], [3.54, 12.0, 13.14], [2.74, 14.47, 13.73], [1.87, 19.96, 13.73], [1.08, 15.01, 14.01], [3.54, 19.42, 14.01], [0.0, 11.48, 14.07], [0.58, 12.54, 14.85], [4.04, 21.89, 14.85], [2.88, 16.15, 16.06], [1.73, 18.28, 16.06], [2.31, 17.22, 16.84], [3.38, 13.69, 16.9], [1.23, 20.74, 16.9], [0.43, 14.22, 17.18], [4.18, 20.21, 17.18], [3.38, 17.74, 17.77], [1.23, 16.69, 17.77], [1.08, 22.43, 17.8], [3.54, 12.0, 17.8], [2.74, 14.47, 18.39], [1.87, 19.96, 18.39], [1.08, 15.01, 18.67], [3.54, 19.42, 18.67], [0.0, 11.48, 18.74], [0.59, 12.55, 19.52], [4.04, 21.89, 19.53], [2.86, 15.59, 20.8], [2.14, 17.84, 20.36], [2.84, 17.04, 21.32], [3.56, 14.06, 21.75], [0.54, 20.1, 22.66], [0.56, 14.77, 21.93], [3.51, 19.83, 22.86], [4.16, 17.43, 21.71], [1.96, 16.99, 22.61], [0.5, 22.13, 23.08], [4.61, 12.68, 23.47], [2.85, 14.63, 23.29], [1.18, 19.83, 24.38], [1.29, 15.47, 23.4], [2.92, 19.05, 24.74], [0.93, 11.6, 23.71], [2.12, 12.07, 24.42], [3.02, 22.29, 24.34], [0.21, 21.79, 37.92], [0.21, 19.49, 38.12], [2.51, 21.79, 35.74], [0.21, 21.79, 35.77], [0.21, 21.79, 33.47], [0.21, 1.13, 33.47], [2.51, 21.79, 31.18], [0.21, 21.79, 31.18], [0.23, 21.78, 28.92], [2.53, 21.79, 28.79], [2.55, 21.88, 26.59], [0.25, 21.83, 26.64], [0.21, 3.43, 37.92], [0.21, 1.13, 38.12], [2.51, 3.43, 35.74], [0.21, 3.43, 35.77], [0.21, 3.43, 33.47], [0.21, 5.72, 33.47], [2.51, 3.43, 31.18], [0.21, 3.43, 31.18], [0.22, 3.42, 28.93], [2.52, 3.42, 28.85], [2.53, 3.44, 26.72], [0.21, 3.44, 26.63], [2.51, 1.13, 37.92], [2.51, 21.79, 38.12], [0.21, 1.13, 35.74], [2.51, 1.13, 35.77], [2.51, 1.13, 33.47], [2.51, 3.43, 33.47], [0.21, 1.13, 31.18], [2.51, 1.13, 31.18], [2.52, 1.12, 28.94], [0.22, 1.13, 28.84], [0.23, 1.16, 26.65], [2.53, 1.17, 26.65], [0.21, 8.02, 37.92], [0.21, 5.72, 38.12], [2.51, 8.02, 35.74], [0.21, 8.02, 35.77], [0.21, 8.02, 33.47], [0.21, 10.31, 33.47], [2.51, 8.02, 31.18], [0.21, 8.02, 31.18], [0.2, 8.03, 28.94], [2.51, 8.02, 28.85], [2.5, 8.01, 26.72], [0.21, 8.01, 26.61], [2.51, 5.72, 37.92], [2.51, 3.43, 38.12], [0.21, 5.72, 35.74], [2.51, 5.72, 35.77], [2.51, 5.72, 33.47], [2.51, 8.02, 33.47], [0.21, 5.72, 31.18], [2.51, 5.72, 31.18], [2.52, 5.72, 28.94], [0.21, 5.72, 28.85], [0.21, 5.73, 26.72], [2.52, 5.72, 26.57], [0.21, 12.61, 37.92], [0.21, 10.31, 38.12], [2.51, 12.61, 35.74], [0.21, 12.61, 35.77], [0.21, 12.61, 33.47], [0.21, 14.9, 33.47], [2.51, 12.61, 31.18], [0.21, 12.61, 31.18], [0.19, 12.59, 28.93], [2.5, 12.6, 28.82], [2.5, 12.58, 26.6], [0.17, 12.59, 26.66], [2.51, 10.31, 37.92], [2.51, 8.02, 38.12], [0.21, 10.31, 35.74], [2.51, 10.31, 35.77], [2.51, 10.31, 33.47], [2.51, 12.61, 33.47], [0.21, 10.31, 31.18], [2.51, 10.31, 31.18], [2.51, 10.32, 28.94], [0.2, 10.31, 28.85], [0.19, 10.28, 26.65], [2.51, 10.28, 26.68], [0.21, 17.2, 37.92], [0.21, 14.9, 38.12], [2.51, 17.2, 35.74], [0.21, 17.2, 35.77], [0.21, 17.2, 33.47], [0.21, 19.5, 33.47], [2.51, 17.2, 31.18], [0.21, 17.2, 31.18], [0.2, 17.23, 28.91], [2.51, 17.19, 28.85], [2.49, 17.11, 26.68], [0.21, 17.16, 26.63], [2.51, 14.9, 37.92], [2.51, 12.61, 38.12], [0.21, 14.9, 35.74], [2.51, 14.9, 35.77], [2.51, 14.9, 33.47], [2.51, 17.2, 33.47], [0.21, 14.9, 31.18], [2.51, 14.9, 31.18], [2.5, 14.88, 28.93], [0.2, 14.9, 28.83], [0.19, 14.88, 26.69], [2.5, 14.87, 26.59], [2.51, 19.49, 37.92], [2.51, 17.2, 38.12], [0.21, 19.49, 35.74], [2.51, 19.49, 35.77], [2.51, 19.5, 33.47], [2.51, 21.79, 33.47], [0.21, 19.5, 31.18], [2.51, 19.5, 31.18], [2.53, 19.51, 28.92], [0.21, 19.5, 28.78], [0.24, 19.57, 26.48], [2.46, 19.47, 26.71]], "largest_force_eV_per_A": 0.214}, "notes_on_the_results": {"warnings": ["The joined cell has rearranged, moving an atom of O in As₂SO₆ by 1.6 Å, and another search could end elsewhere."]}, "run_times": ["structure search with the learned potential PET-MAD and D3 (264 atoms): 986 s on 16 vCPUs (AMD EPYC).", "r²SCAN+rVV10 potentials and edges of a bulk crystal in our DFT code (18 atoms): 10 s on 16 vCPUs (Intel Xeon).", "HSE06 band edges of a bulk crystal in our DFT code (18 atoms): 16 s on 16 vCPUs (AMD EPYC).", "r²SCAN+rVV10 relaxation of a slab in our DFT code, 4 runs (120 to 264 atoms): 257 to 4,084 s each on 16 vCPUs (AMD EPYC, Intel Xeon).", "r²SCAN+rVV10 single point of a slab in our DFT code (264 atoms): 508 s on 60 vCPUs (Intel Xeon).", "r²SCAN+rVV10 single point of a slab in our DFT code, 2 runs (120 to 144 atoms): 132 to 260 s each on 16 vCPUs (AMD EPYC)."]}